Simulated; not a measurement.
{"step": "CH4* → CH3* + H*", "face": "tetragonal WSi₂(112)", "method": "r²SCAN+rVV10 single points in two plane-wave PAW programs, our DFT code and VASP 6.6.1 (at 600 eV, mostly on its GW or hard potentials, with real-space projectors and from a rough start in RPBE), on a saddle and the minima on its two sides, as rev-vdW-DF2 made them from a learned potential's path. They share the slab of 84 atoms, the k-mesh and the smearing. Both values are without spin, so that they can be compared. rev-vdW-DF2 found no moment at the saddle, though r²SCAN may have a lower, magnetic state. The minima needn't be the lowest states of the reactants and products, and a star marks what is adsorbed. This tests the programs, and says nothing of the functional's own error.", "bonded": {"before": "no bond to the slab", "top": "C to 1 Si; H to 1 Si", "after": "C to 1 Si; H to 1 Si"}, "top_above_the_minimum_before_it_eV": {"our DFT code": 1.401, "VASP": 1.402, "difference": "0.001 eV, 0.1% of their mean size"}, "top_above_the_minimum_after_it_eV": {"our DFT code": 1.806, "VASP": 1.808, "difference": "0.002 eV, 0.1% of their mean size"}, "run_times": ["r²SCAN+rVV10 single point on a slab in our DFT code, with a search for lower electronic states, 3 runs (89 atoms): 123 to 197 s each on 16 vCPUs (AMD EPYC)."]}